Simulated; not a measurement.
{"series": "Selective deposition: MoO₂Cl₂ [dichlorodioxomolybdenum] on a layer of EtSH [ethanethiol] on each surface", "what_changes": "the surface", "about": "These values are gathered from the members' own records, and the series may have further members that aren't given here. A pair of members is compared in the methods that have both. The methods disagree on it if two put it in opposite orders, each by more than any stated margin, and it's otherwise too close to tell if one is within that margin. Signs are counted likewise. A percentage is null where the mean size is within the margin. Agreement between methods doesn't show that they're right.", "quantities": [{"quantity": "the whole precursor's adsorption energy on the full layer, in eV", "methods_and_checks": ["Plane-wave PAW DFT on slabs in the DFT code. Learned potentials proposed the structures, r²SCAN+rVV10 converged them, and any other method is a single point on those. Energies have no zero-point terms. Each member has the fastest of its searched reactions, by transition-state theory at 250 °C and 10 Pa, so the sort can change along the series. A product can fall back until its by-product leaves, or until a further step uses it up, which is assumed to take a second. An H atom that splits off an arriving molecule on a metal is assumed not to return. The layer is one packing in a small periodic cell, on an ideal slab, and a missing molecule repeats in every cell. A real layer has a range of gaps, and boundaries and dirt, and can spread aside to make room. A co-reactant can also change it, as by hydrolysing a silane's remaining ligands. So these numbers don't say whether a real film grows. No barrier in a layer has been checked against a measurement. Forty cases on layers were searched again, from another seed and with twice the effort. In r²SCAN+rVV10, 76 bound states moved by 0.06 eV on average (5% of the binding), and three were lower by 0.2 to 0.9 eV. 126 reactions' tops moved by 0.15 eV (13% of their mean distance from the gas's level): 12 were lower by 0.2 to 1.3 eV, and 14 higher by 0.2 to 1.0. So the fastest rate at 250 °C moved over a hundredfold on 17 of 75 faces. Both searches share their potentials and their rules for sites, and can miss the same path. These are calculated steps on ideal slabs, and no forecast of whether or where a film grows, even where the methods agree. A rule that we built on such steps called 22 of 50 published cases of selective deposition rightly (44%), where always saying “no selectivity” gets 25."], "members": [{"member": "amorphous Al₂O₃ with 7.2 OH per nm²", "r²SCAN+rVV10": -1.0, "rev-vdW-DF2": -0.83, "optB88-vdW": -1.01, "HSE06-D3(BJ)": -1.14}, {"member": "bare Mo(110)", "note": "It binds more strongly beyond a barrier to its entry. It's held by a transfer of charge, with no bond, and so this depends on its coverage.", "r²SCAN+rVV10": -1.26, "rev-vdW-DF2": -1.06, "optB88-vdW": -1.24}, {"member": "bare TiN(100)", "r²SCAN+rVV10": -0.29, "rev-vdW-DF2": -0.24, "optB88-vdW": -0.36}], "agreement": {"margin": 0.1, "all methods": {"on_each_member's_sign": {"agree": 3, "disagree": 0}, "on_each_pair's_order": {"agree": 3, "disagree": 0}}, "rev-vdW-DF2 against r²SCAN+rVV10": {"on_each_member's_sign": {"agree": 3, "disagree": 0}, "on_each_pair's_order": {"agree": 3, "disagree": 0}, "mean_difference": 0.14, "mean_absolute_difference_as_percent_of_the_mean_size": 16.5, "mean_absolute_difference_in_changes_between_members_as_percent_of_their_mean_size": 15.5}, "optB88-vdW against r²SCAN+rVV10": {"on_each_member's_sign": {"agree": 3, "disagree": 0}, "on_each_pair's_order": {"agree": 3, "disagree": 0}, "mean_difference": -0.02, "mean_absolute_difference_as_percent_of_the_mean_size": 3.9, "mean_absolute_difference_in_changes_between_members_as_percent_of_their_mean_size": 9.3}}}, {"quantity": "the energy of the fastest reaction's top on the full layer, from the reactants, in eV", "methods_and_checks": ["Plane-wave PAW DFT on slabs in the DFT code. Learned potentials proposed the structures, r²SCAN+rVV10 converged them, and any other method is a single point on those. Energies have no zero-point terms. Each member has the fastest of its searched reactions, by transition-state theory at 250 °C and 10 Pa, so the sort can change along the series. A product can fall back until its by-product leaves, or until a further step uses it up, which is assumed to take a second. An H atom that splits off an arriving molecule on a metal is assumed not to return. The layer is one packing in a small periodic cell, on an ideal slab, and a missing molecule repeats in every cell. A real layer has a range of gaps, and boundaries and dirt, and can spread aside to make room. A co-reactant can also change it, as by hydrolysing a silane's remaining ligands. So these numbers don't say whether a real film grows. No barrier in a layer has been checked against a measurement. Forty cases on layers were searched again, from another seed and with twice the effort. In r²SCAN+rVV10, 76 bound states moved by 0.06 eV on average (5% of the binding), and three were lower by 0.2 to 0.9 eV. 126 reactions' tops moved by 0.15 eV (13% of their mean distance from the gas's level): 12 were lower by 0.2 to 1.3 eV, and 14 higher by 0.2 to 1.0. So the fastest rate at 250 °C moved over a hundredfold on 17 of 75 faces. Both searches share their potentials and their rules for sites, and can miss the same path. These are calculated steps on ideal slabs, and no forecast of whether or where a film grows, even where the methods agree. A rule that we built on such steps called 22 of 50 published cases of selective deposition rightly (44%), where always saying “no selectivity” gets 25."], "members": [{"member": "amorphous Al₂O₃ with 7.2 OH per nm²", "note": "[C₂H₅S]* + MoO₂Cl₂ → Cl* + [C₂H₅S]MoO₂Cl, where the inhibitor's group is in square brackets. Somewhere on its path other bonds changed too, or an inhibitor was pushed up.", "r²SCAN+rVV10": -0.47, "rev-vdW-DF2": -0.34, "optB88-vdW": -0.5, "HSE06-D3(BJ)": -0.61}, {"member": "bare Mo(110)", "note": "MoO₂Cl₂ → MoO₂Cl₂*, between the inhibitors. Its top is a constrained structure, and no saddle. Somewhere on its path inhibitors have moved across the face, with no barrier calculated for that.", "r²SCAN+rVV10": -0.48, "rev-vdW-DF2": -0.04, "optB88-vdW": -0.24}, {"member": "bare TiN(100)", "note": "[C₂H₅S]* + MoO₂Cl₂ → Cl* + [C₂H₅S]MoO₂Cl, where the inhibitor's group is in square brackets. It's taken to have no barrier, which DFT didn't test."}], "agreement": {"margin": 0.1, "all methods": {"on_each_member's_sign": {"agree": 1, "disagree": 0, "too_close_to_tell": 1}, "on_each_pair's_order": {"agree": 0, "disagree": 0, "too_close_to_tell": 1}}, "rev-vdW-DF2 against r²SCAN+rVV10": {"on_each_member's_sign": {"agree": 1, "disagree": 0, "too_close_to_tell": 1}, "on_each_pair's_order": {"agree": 0, "disagree": 0, "too_close_to_tell": 1}, "mean_difference": 0.285, "mean_absolute_difference_as_percent_of_the_mean_size": 60.0, "mean_absolute_difference_in_changes_between_members_as_percent_of_their_mean_size": null}, "optB88-vdW against r²SCAN+rVV10": {"on_each_member's_sign": {"agree": 2, "disagree": 0}, "on_each_pair's_order": {"agree": 0, "disagree": 0, "too_close_to_tell": 1}, "mean_difference": 0.105, "mean_absolute_difference_as_percent_of_the_mean_size": 28.4, "mean_absolute_difference_in_changes_between_members_as_percent_of_their_mean_size": null}}}, {"quantity": "the whole precursor's adsorption energy on the layer with one molecule missing, in eV", "methods_and_checks": ["Plane-wave PAW DFT on slabs in the DFT code. Learned potentials proposed the structures, r²SCAN+rVV10 converged them, and any other method is a single point on those. Energies have no zero-point terms. Each member has the fastest of its searched reactions, by transition-state theory at 250 °C and 10 Pa, so the sort can change along the series. A product can fall back until its by-product leaves, or until a further step uses it up, which is assumed to take a second. An H atom that splits off an arriving molecule on a metal is assumed not to return. The layer is one packing in a small periodic cell, on an ideal slab, and a missing molecule repeats in every cell. A real layer has a range of gaps, and boundaries and dirt, and can spread aside to make room. A co-reactant can also change it, as by hydrolysing a silane's remaining ligands. So these numbers don't say whether a real film grows. No barrier in a layer has been checked against a measurement. Forty cases on layers were searched again, from another seed and with twice the effort. In r²SCAN+rVV10, 76 bound states moved by 0.06 eV on average (5% of the binding), and three were lower by 0.2 to 0.9 eV. 126 reactions' tops moved by 0.15 eV (13% of their mean distance from the gas's level): 12 were lower by 0.2 to 1.3 eV, and 14 higher by 0.2 to 1.0. So the fastest rate at 250 °C moved over a hundredfold on 17 of 75 faces. Both searches share their potentials and their rules for sites, and can miss the same path. These are calculated steps on ideal slabs, and no forecast of whether or where a film grows, even where the methods agree. A rule that we built on such steps called 22 of 50 published cases of selective deposition rightly (44%), where always saying “no selectivity” gets 25."], "members": [{"member": "amorphous Al₂O₃ with 7.2 OH per nm²", "r²SCAN+rVV10": -1.18, "rev-vdW-DF2": -0.98, "optB88-vdW": -1.14, "HSE06-D3(BJ)": -1.29, "ωB97M-V": -1.16}, {"member": "bare Mo(110)", "note": "It binds more strongly beyond a barrier to its entry. It's held by a transfer of charge, with no bond, and so this depends on its coverage.", "r²SCAN+rVV10": -1.25, "rev-vdW-DF2": -0.89, "optB88-vdW": -1.03}, {"member": "bare TiN(100)", "r²SCAN+rVV10": -3.15, "rev-vdW-DF2": -2.45, "optB88-vdW": -2.75}], "agreement": {"margin": 0.1, "all methods": {"on_each_member's_sign": {"agree": 3, "disagree": 0}, "on_each_pair's_order": {"agree": 2, "disagree": 0, "too_close_to_tell": 1}}, "rev-vdW-DF2 against r²SCAN+rVV10": {"on_each_member's_sign": {"agree": 3, "disagree": 0}, "on_each_pair's_order": {"agree": 2, "disagree": 0, "too_close_to_tell": 1}, "mean_difference": 0.42, "mean_absolute_difference_as_percent_of_the_mean_size": 22.6, "mean_absolute_difference_in_changes_between_members_as_percent_of_their_mean_size": 25.4}, "optB88-vdW against r²SCAN+rVV10": {"on_each_member's_sign": {"agree": 3, "disagree": 0}, "on_each_pair's_order": {"agree": 2, "disagree": 0, "too_close_to_tell": 1}, "mean_difference": 0.22, "mean_absolute_difference_as_percent_of_the_mean_size": 11.8, "mean_absolute_difference_in_changes_between_members_as_percent_of_their_mean_size": 18.3}}}, {"quantity": "the energy of the fastest reaction's top on the layer with one molecule missing, from the reactants, in eV", "methods_and_checks": ["Plane-wave PAW DFT on slabs in the DFT code. Learned potentials proposed the structures, r²SCAN+rVV10 converged them, and any other method is a single point on those. Energies have no zero-point terms. Each member has the fastest of its searched reactions, by transition-state theory at 250 °C and 10 Pa, so the sort can change along the series. A product can fall back until its by-product leaves, or until a further step uses it up, which is assumed to take a second. An H atom that splits off an arriving molecule on a metal is assumed not to return. The layer is one packing in a small periodic cell, on an ideal slab, and a missing molecule repeats in every cell. A real layer has a range of gaps, and boundaries and dirt, and can spread aside to make room. A co-reactant can also change it, as by hydrolysing a silane's remaining ligands. So these numbers don't say whether a real film grows. No barrier in a layer has been checked against a measurement. Forty cases on layers were searched again, from another seed and with twice the effort. In r²SCAN+rVV10, 76 bound states moved by 0.06 eV on average (5% of the binding), and three were lower by 0.2 to 0.9 eV. 126 reactions' tops moved by 0.15 eV (13% of their mean distance from the gas's level): 12 were lower by 0.2 to 1.3 eV, and 14 higher by 0.2 to 1.0. So the fastest rate at 250 °C moved over a hundredfold on 17 of 75 faces. Both searches share their potentials and their rules for sites, and can miss the same path. These are calculated steps on ideal slabs, and no forecast of whether or where a film grows, even where the methods agree. A rule that we built on such steps called 22 of 50 published cases of selective deposition rightly (44%), where always saying “no selectivity” gets 25."], "members": [{"member": "amorphous Al₂O₃ with 7.2 OH per nm²", "note": "O–H* + MoO₂Cl₂ → O–MoO₂Cl* + HCl.", "r²SCAN+rVV10": -0.58, "rev-vdW-DF2": -0.42, "optB88-vdW": -0.57, "HSE06-D3(BJ)": -0.7, "ωB97M-V": -0.45}, {"member": "bare Mo(110)", "note": "MoO₂Cl₂ → MoO₂Cl₂*, between the inhibitors. Its top is a constrained structure, and no saddle.", "r²SCAN+rVV10": -1.24, "rev-vdW-DF2": -0.82, "optB88-vdW": -1.08}, {"member": "bare TiN(100)", "note": "MoO₂Cl₂ → MoO₂Cl* + Cl*. Its top is a constrained structure, and no saddle. Somewhere on its path inhibitors have moved across the face, with no barrier calculated for that. Somewhere on its path other bonds changed too, or an inhibitor was pushed up.", "r²SCAN+rVV10": -2.35, "rev-vdW-DF2": -1.87, "optB88-vdW": -2.0}], "agreement": {"margin": 0.1, "all methods": {"on_each_member's_sign": {"agree": 3, "disagree": 0}, "on_each_pair's_order": {"agree": 3, "disagree": 0}}, "rev-vdW-DF2 against r²SCAN+rVV10": {"on_each_member's_sign": {"agree": 3, "disagree": 0}, "on_each_pair's_order": {"agree": 3, "disagree": 0}, "mean_difference": 0.353, "mean_absolute_difference_as_percent_of_the_mean_size": 25.4, "mean_absolute_difference_in_changes_between_members_as_percent_of_their_mean_size": 18.1}, "optB88-vdW against r²SCAN+rVV10": {"on_each_member's_sign": {"agree": 3, "disagree": 0}, "on_each_pair's_order": {"agree": 3, "disagree": 0}, "mean_difference": 0.173, "mean_absolute_difference_as_percent_of_the_mean_size": 12.5, "mean_absolute_difference_in_changes_between_members_as_percent_of_their_mean_size": 19.2}}}]}